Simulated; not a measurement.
{"material": "I4/mcm Ta₂B(211) on Fm-3m LaAs(100)", "family": "metals on semiconductors and insulators", "design": {"substrate": "LaAs", "film": "Ta2B", "fit": 1}, "method": "Our DFT code. r²SCAN+rVV10 with PAW at 480 eV and a dipole correction, on two stoichiometric slabs that meet at one interface, in vacuum. A metal's slab is about 12 Å thick, and another's about 18 to 22 Å, or less in the densest crystals. The learned potential PET-MAD, with D3, thins the strained film, relaxes each slab's far face, and searches the placings of a few stored endings. It moves a magnetic metal, and some other magnets, only as a whole, and those thin as a usual metal does. For up to three pairs of endings, DFT then relaxes up to 6 Å on each side of the interface, with the rest of the film rigid, and the same atoms of each slab alone. The values are those of the pair with the highest work of separation less the cost of its two cuts, which is the potential's less what the bare slabs gain in DFT. Band edges are the unstrained bulk crystals' in HSE06, plus spin–orbit shifts from r²SCAN in VASP where an element is as heavy as Cu (in a magnet, only with Se, Br, Te or I). They are lined up by the atoms' potentials in each slab's middle, and followed to the interface along any field there. Where a metal's carriers enter r²SCAN's own bands, they are read just behind the relaxed atoms. The crystals were relaxed once beforehand in VASP's r²SCAN+rVV10, and PET-MAD ranked their faces.", "check_against_measurements": {"summary": "The barriers were compared with published measurements on 249 pairs, whatever face was measured and with a pair's two barriers related by its measured gap, and were 0.45 eV off for electrons and 0.53 for holes (root mean square), with the largest misses on wide gaps. Their differences between two substrates under one metal beat predicting none, though for electrons only narrowly without the gaps of over 5 eV, but those between two metals on one substrate didn't: they were 0.44 eV off against 0.38, though 70% of those measured at 0.2 eV or more had the right sign. The works were compared with those of 62 pairs, mostly from liquid drops on ceramics or glass and then raised by 28% (the median by which the solid metals' calculated surface energies exceed their liquids' measured surface tensions), and were 0.76 J/m² too high on average, most of all on nitrides, SiC and diamond, and their differences were worse than predicting none (1.04 against 0.54 J/m²). The dipole is unchecked. Where two metals' barriers were calculated to differ by 0.65 eV or more, the measured difference was typically a third of that, so a ranking of metals is the calculation's, and may not hold in real contacts. The 25 electron barriers that were calculated at 0.6 eV or less, with 1.5 eV or more for holes, were 0.5 eV too low on average. About a fifth of the library was added after this comparison: most of its magnets, ordered alloys and semimetals, every crystal of over 24 atoms, and those with Pr, Nd or a noble gas. Eleven electron barriers with those metals, seven of them Cr's, were then 0.77 eV off, or 0.43 without Cr on BN, which was 2.2 eV too low. Three more were stopped unfinished.", "properties": {"electron barrier": {"bar": "missed, with an error in a change of substrate of 0.63 eV, against a bar of 0.40 and 1.31 for predicting no change", "least_change_taken_as_resolved": "0.65 eV"}, "hole barrier": {"bar": "missed, with an error in a change of substrate of 0.80 eV, against a bar of 0.40 and 1.71 for predicting no change", "least_change_taken_as_resolved": "0.8 eV"}}, "failed": {"a barrier's change between two metals on one substrate": "an error of 0.44 eV, against a bar of 0.40 and 0.38 for predicting no change", "work of separation": "an error in a change of 1.04 J/m², against a bar of 0.45 and 0.54 for predicting no change"}}, "known_limit": "Against measurements of liquid metals on crystals with a gap, this method's works of separation did worse than predicting no change. They are those of ideal, clean faces, and can be many times the measured ones, above all on diamond, SiC and nitrides. Our DFT code often warns that a k-mesh, which is shifted off Γ, lacks the crystal's symmetry. For 107 bulk crystals with that warning, the HSE06 gaps were within 0.1 eV of VASP's. Its effect on the slabs is untested.", "no_result": "LaAs has no gap in HSE06 with spin–orbit coupling.", "run_times": ["structure search with the learned potential PET-MAD and D3 (136 atoms): 197 s on 16 vCPUs (AMD EPYC).", "r²SCAN+rVV10 potentials and edges of a bulk crystal in our DFT code (2 atoms): 5 s on 16 vCPUs (AMD EPYC).", "HSE06 band edges of a bulk crystal in our DFT code (2 atoms): 5 s on 16 vCPUs (AMD EPYC)."]}